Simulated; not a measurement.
{"property": "how strain changes a point defect's energies", "host": "4H-SiC", "formula": "SiC", "defect": "C on a site of Si paired with S on a site of C", "symbol": "C_Si–S_C", "method": "Plane-wave PAW DFT, in a supercell of 400 sites with one k-point at Γ, Gaussian smearing of 0.01 eV and no symmetry, at 0 K and without vibrations, dispersion or spin–orbit coupling. Each charge starts from its own lowest site, structure and spin, which a search of many sites, rebonded shapes and random moves had found in r²SCAN and HSE06, without strain and with an older build. HSE06 relaxed the atoms to 0.005 eV/Å without strain, and to 0.01 at each strain of the series. DD-r²SCAN and r²SCAN each moved the atoms again, without strain. Each method has its own lattice and elastic constants, and its cutoff's middle is 390 eV in HSE06, 450 eV in DD-r²SCAN and 450 eV in r²SCAN. DD-r²SCAN is a dielectric-dependent global hybrid on r²SCAN, whose 15.1% of exact exchange is the inverse of r²SCAN's optical permittivity. G₀W₀ gives only the slope of the host's gap, on r²SCAN's orbitals and lattice and among 6×6×2 k-points. Each relaxed cell was searched for lower electronic states, with an open shell's net spin held. A strained one starts from the unstrained structure and magnetic order, so another form may come lower under strain. Dipoles come from the stress less the perfect supercell's, averaged over the defect's own symmetry. Charged formation energies have Kumagai and Oba's correction, with r²SCAN's static permittivity and its slope in the strain. Their dipoles take the band edge's own slope, in place of the program's estimated offset.", "known_error": "Against measurements, and as a share of their mean size, HSE06 missed the volumes of 12 dopants in Si, Ge, GaAs and diamond by 20% on average, the pressure shifts of 16 levels in Si, Ge, GaAs and InP by 19%, and the traceless dipoles of 6 defects in Si and diamond by 26%, with every clear sign right. Most of those levels' shifts are largely the band's own. No other host was checked, and so no oxide or nitride.", "definitions": "Strain and stress are positive in tension. The conventional cell's a lies along x and its b in the plane of x and y, and tensors are listed as xx, yy, zz, yz, xz and xy. The elastic dipole is minus the formation energy's slope in the strain, with the atoms' chemical potentials fixed. The relaxation volume is that energy's slope in the pressure, where 1 Å³ is 6.24 meV/GPa. It's the crystal's change of volume at a fixed number of sites. An atom's listed neighbours are only its nearest, and may leave out bonds that are over about a tenth longer. A charged defect's values depend on where its electrons go, and have the Fermi level tied to the valence band's top unless they name the conduction band. Where a strain splits either edge, dipoles and slopes take its mean, while the series takes the highest valence state and the lowest conduction one. Under biaxial strain the crystal is a film on the named plane with a free face, and under uniaxial stress a bar along the named direction with free sides, both by linear elasticity. Slopes are for the printed orientation under each equivalent plane or direction. The series takes at each sign the one that lowers the energy most, as if the defect could turn. Each charge is oriented and turned by itself, so the difference of two charges' printed slopes needn't be a level's. The values hold only for the printed form and its copies under the host's symmetry. Any form on an unlike site or along an unlike bond (basal instead of along c, or the reverse) wasn't strained, though it can lie close in energy and have slopes of the other sign.", "notes": ["By the search it can also take the charge +2, at which it wasn't strained."], "host_crystal": {"space_group": "P6_3mc", "a_b_c_Å": {"HSE06": [3.073, 3.073, 10.056], "DD-r²SCAN": [3.069, 3.069, 10.048], "r²SCAN": [3.078, 3.078, 10.077]}, "volume_per_atom_Å3": {"HSE06": 10.28, "DD-r²SCAN": 10.25, "r²SCAN": 10.33}, "bulk_modulus_GPa": {"HSE06": 233, "DD-r²SCAN": 235, "r²SCAN": 227}, "elastic_constants_in_HSE06_GPa": {"C11": 528, "C12": 115, "C13": 58, "C33": 577, "C44": 171, "C66": 207}, "band_gap_eV": {"HSE06": 3.15, "DD-r²SCAN": 3.51, "r²SCAN": 2.61}, "gap_under_pressure_meV_per_GPa": {"HSE06": 2.4, "DD-r²SCAN": 3.0, "r²SCAN": 2.2, "G₀W₀": 4.4}, "dipole_to_add_per_unit_charge_for_the_conduction_band_in_HSE06_eV": [-2.6, -2.6, 6.7, 0.0, 0.0, 0.0]}, "states": [{"charge": 1, "net_spin_μB": 1, "structure_in_HSE06": {"point_group_within_0.04_Å": "m", "in_words": "One S has 3 Si at 2.13 to 2.14 Å and 1 C at 2.44 Å, and lies on a site of C, which in the perfect crystal has 4 neighbours at a mean 1.88 Å. One C has 3 C at 1.56 to 1.57 Å, and lies 0.60 Å from a site of Si, which in the perfect crystal has 4 neighbours at a mean 1.88 Å. The largest moments, in μB, are 0.42 on C.", "nearest_atoms_Å": ["S 0.00 -1.15 -0.41", "C 0.00 1.15 0.41", "C -1.35 1.47 -0.31", "C 1.35 1.47 -0.31", "C 0.00 0.69 1.91", "Si -1.72 -2.22 0.27", "Si 1.72 -2.22 0.27", "Si 0.00 -1.22 -2.55"]}, "Bader_charges_and_volumes_in_HSE06": "S -1.52 e and 19.7 Å³; C -0.07 e and 7.4 Å³; the perfect host's C -2.87 e and 16.3 Å³; the perfect host's Si +2.87 e and 4.3 Å³", "elastic_dipole_eV": {"HSE06": [-1.1, 13.4, -5.4, 4.5, 0.0, 0.0], "DD-r²SCAN": [-0.6, 14.0, -4.9, 4.6, 0.0, 0.0], "r²SCAN": [-0.4, 14.1, -4.8, 4.5, 0.0, 0.0]}, "relaxation_volume_Å3": {"HSE06": 1.6, "DD-r²SCAN": 1.9, "r²SCAN": 2.1}, "relaxation_volume_with_the_Fermi_level_at_the_conduction_band_Å3": {"HSE06": 1.9, "DD-r²SCAN": 2.4, "r²SCAN": 2.4}, "slopes_of_the_formation_energy": {"meV_per_%_of_biaxial_strain": {"(0 0 1)": {"HSE06": -134, "DD-r²SCAN": -143, "r²SCAN": -146}}, "meV_per_%_of_strain_under_uniaxial_stress": {"[1 0 0]": {"HSE06": 35, "DD-r²SCAN": 31, "r²SCAN": 29}, "[1 1 0], [0 1 0]": {"HSE06": -97, "DD-r²SCAN": -101, "r²SCAN": -102}}}}, {"charge": 0, "net_spin_μB": 0, "structure_in_HSE06": {"point_group_within_0.1_Å": "m", "in_words": "One S has 3 Si at 2.13 to 2.15 Å, and lies on a site of C, which in the perfect crystal has 4 neighbours at a mean 1.88 Å. One C has 3 C at 1.60 Å, and lies 0.84 Å from a site of Si, which in the perfect crystal has 4 neighbours at a mean 1.88 Å.", "nearest_atoms_Å": ["S 0.00 -1.24 -0.43", "C 0.00 1.24 0.43", "C -1.38 1.33 -0.38", "C 1.38 1.33 -0.38", "C 0.00 0.53 1.88", "Si -1.71 -2.34 0.21", "Si 1.71 -2.34 0.21", "Si 0.00 -1.34 -2.58"]}, "Bader_charges_and_volumes_in_HSE06": "S -1.53 e and 19.8 Å³; C -0.31 e and 7.9 Å³", "elastic_dipole_eV": {"HSE06": [-3.5, 12.8, -3.3, 4.4, 0.0, 0.0], "DD-r²SCAN": [-3.0, 13.2, -2.7, 4.4, 0.0, 0.0], "r²SCAN": [-2.8, 13.5, -2.6, 4.3, 0.0, 0.0]}, "relaxation_volume_Å3": {"HSE06": 1.4, "DD-r²SCAN": 1.7, "r²SCAN": 1.9}, "slopes_of_the_formation_energy": {"meV_per_%_of_biaxial_strain": {"(0 0 1)": {"HSE06": -100, "DD-r²SCAN": -108, "r²SCAN": -112}}, "meV_per_%_of_strain_under_uniaxial_stress": {"[1 0 0]": {"HSE06": 59, "DD-r²SCAN": 55, "r²SCAN": 53}, "[1 1 0], [0 1 0]": {"HSE06": -89, "DD-r²SCAN": -92, "r²SCAN": -94}}}}], "levels": [{"transition": "(+1/0)", "above_the_valence_band_eV": {"HSE06": 2.3, "DD-r²SCAN": 2.52, "r²SCAN": 1.94}, "growth_of_its_distance_from_the_valence_band_meV_per_GPa": {"HSE06": -1, "DD-r²SCAN": -1, "r²SCAN": -1}, "growth_of_its_distance_from_the_conduction_band_meV_per_GPa": {"HSE06": 4, "DD-r²SCAN": 4, "r²SCAN": 3}}], "agreement_of_the_methods": "Each of the defect's volumes and slopes has 3 methods. Of the 10 that aren't close to zero, they agree on every sign, and their range is a median 14% of the largest size.", "series_in_HSE06": {"hydrostatic_pressure": {"volume_change_%": [-1.5, 0.0, 1.5], "pressure_GPa": [3.6, 0.0, -3.38], "band_gap_eV": [3.154, 3.146, 3.137], "charge_+1": {"change_in_formation_energy_meV": [33, 0, -36], "the_same_at_the_conduction_band_meV": [41, 0, -45], "mean_distance_from_S_to_its_3_nearest_Si_Å": [2.126, 2.134, 2.143], "mean_distance_from_C_to_its_3_nearest_C_Å": [1.56, 1.567, 1.574]}, "charge_0": {"change_in_formation_energy_meV": [28, 0, -31], "mean_distance_from_S_to_its_3_nearest_Si_Å": [2.129, 2.138, 2.146], "mean_distance_from_C_to_its_3_nearest_C_Å": [1.597, 1.605, 1.612]}, "(+1/0)_above_the_valence_band_eV": [2.299, 2.305, 2.309]}, "biaxial_strain_on_(0 0 1)": {"strain_%": [-2.0, -1.0, 0.0, 1.0, 2.0], "stress_GPa": [-13.71, -6.58, 0.0, 6.06, 11.62], "volume_change_per_unit_strain": 1.8, "band_gap_eV": [2.986, 3.073, 3.146, 3.145, 3.042], "rise_of_the_valence_top_beyond_its_mean_slope_meV": [14, 3, 0, 62, 158], "charge_+1": {"change_in_formation_energy_meV": [261, 133, 0, -77, -131], "the_same_at_the_conduction_band_meV": [101, 60, 0, -78, -235], "mean_distance_from_S_to_its_3_nearest_Si_Å": [2.116, 2.125, 2.134, 2.144, 2.153], "mean_distance_from_C_to_its_3_nearest_C_Å": [1.554, 1.561, 1.567, 1.573, 1.579]}, "charge_0": {"change_in_formation_energy_meV": [165, 91, 0, -108, -232], "mean_distance_from_S_to_its_3_nearest_Si_Å": [2.118, 2.128, 2.138, 2.148, 2.157], "mean_distance_from_C_to_its_3_nearest_C_Å": [1.592, 1.598, 1.605, 1.611, 1.617]}, "(+1/0)_above_the_valence_band_eV": [2.209, 2.263, 2.305, 2.274, 2.204]}, "uniaxial_stress_along_[1 0 0]_unless_another_is_named": {"strain_%": [-1.0, 0.0, 1.0], "stress_GPa": [-5.12, 0.0, 4.87], "volume_change_per_unit_strain": 0.71, "band_gap_eV": [3.04, 3.146, 3.068], "rise_of_the_valence_top_beyond_its_mean_slope_meV": [55, 0, 50], "charge_+1": {"direction": ["[1 0 0]", null, "[1 1 0]"], "change_in_formation_energy_meV": [18, 0, -52], "the_same_at_the_conduction_band_meV": [-88, 0, -130], "mean_distance_from_S_to_its_3_nearest_Si_Å": [2.13, 2.134, 2.137], "mean_distance_from_C_to_its_3_nearest_C_Å": [1.562, 1.567, 1.568]}, "charge_0": {"direction": ["[1 0 0]", null, "[1 1 0]"], "change_in_formation_energy_meV": [-62, 0, -95], "mean_distance_from_S_to_its_3_nearest_Si_Å": [2.133, 2.138, 2.141], "mean_distance_from_C_to_its_3_nearest_C_Å": [1.598, 1.605, 1.605]}, "(+1/0)_above_the_valence_band_eV": [2.225, 2.305, 2.262]}}, "run_times": ["HSE06 relaxation and search for lower states of the perfect supercell, in the DFT code (400 atoms): 36 s on one H200.", "HSE06 relaxation and search for lower states, in the DFT code, 2 runs (400 atoms): 34 s each on one H100.", "HSE06 relaxations and searches for lower states under strain of the perfect supercell, in the DFT code, 3 runs (400 atoms): 63 to 113 s each on one H200.", "HSE06 relaxations and searches for lower states under strain of the perfect supercell, in the DFT code (400 atoms): 61 s on one H100.", "HSE06 relaxations and searches for lower states under strain, in the DFT code, 2 runs (400 atoms): 192 to 220 s each on one H100.", "DD-r²SCAN relaxation and search for lower states of the perfect supercell, in the DFT code (400 atoms): 45 s on one H100.", "DD-r²SCAN relaxation and search for lower states, in the DFT code, 2 runs (400 atoms): 47 to 56 s each on one H100.", "r²SCAN relaxation and search for lower states of the perfect supercell, in the DFT code (400 atoms): 122 s on 16 vCPUs (AMD EPYC).", "r²SCAN relaxation and search for lower states, in the DFT code, 2 runs (400 atoms): 220 to 298 s each on 16 vCPUs (AMD EPYC 9755)."]}